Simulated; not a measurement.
{"formula": "CaScPt", "space_group": "Pnma", "property": "Bader charges", "method": {"name": "r²SCAN, with Bader's analysis of the density", "program": "our DFT code", "known_error": "In our tests on over 100 crystals, our DFT code's and VASP's mean charges of an element differed by 0.01 e in the median, and by about 0.3 e at most, in perchlorates, where our DFT code's match a calculation with all the electrons."}, "notes": ["A Bader charge is not an oxidation state: in a salt it's usually smaller, and in an alloy it also counts how the atoms share the space.", "Our own script averages the atoms' charges, and gives any maximum of the density on a bond between two like atoms of a non-metal or metalloid to those atoms.", "Electrons between the atoms, as in an electride, count as an atom's unless the density has a maximum there.", "The values leave out spin–orbit coupling."], "values": {"mean_charges_e": {"Ca": 1.34, "Sc": 1.44, "Pt": -2.78}, "mean_basin_volumes_Å3": {"Ca": 14.8, "Sc": 13.2, "Pt": 41.8}}, "structure": {"cell": {"a": 7.526, "b": 4.35, "c": 8.525}, "sites": [["Ca", "4c", 0.0239, 0.25, 0.1721], ["Sc", "4c", 0.143, 0.25, 0.5669], ["Pt", "4c", 0.2856, 0.25, 0.886]], "relaxed_in": "r²SCAN", "starting_structure": "a guess, made by putting other elements into another crystal's structure, and relaxing or resizing it with learned potentials"}, "ground_state": {"method": "r²SCAN", "program": "our DFT code", "energy_above_hull_meV_per_atom": 0, "magnetic_order": "none"}, "notes_on_the_results": {"notes": ["The remaining notes are on the crystal's structure and ground state.", "An estimate puts this formula's other structure higher. It rests on a stored DFT result in VASP's r²SCAN, shifted by a fit to the scale of our DFT code's r²SCAN. Only the shift depends on a structure that a learned potential relaxed."]}, "run_times": {"this_property": ["Our DFT code, r²SCAN single point with Bader charges (12 atoms, 320 k-points): 16 s on 16 vCPUs (Intel Xeon)."]}}